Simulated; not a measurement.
{"material": "I4/mmm La₂O₂Te(103) on P-4m2 CdZnTe₂(112) [zincblende (110)]", "family": "junctions of semiconductors and insulators", "design": {"substrate": "CdZnTe2", "film": "La2O2Te", "fit": 1}, "method": "One abrupt interface between two stoichiometric slabs in vacuum, at 0 K, with the film strained to the substrate. Indices are on the axes of each space group's standard setting. Each crystal was relaxed beforehand in r²SCAN+rVV10 in VASP. The learned potential PET-MAD ranked its faces and endings, and with D3 chose the arrangement, and but for magnetic metals and some other magnets set the film's thinning and inner displacements and each slab's far face, which DFT holds as they are. r²SCAN+rVV10 in our DFT code (PAW, 480 eV, dipole correction) relaxed up to 6 Å on each side of the interface, and the same atoms of each slab alone, for up to three pairs of endings. The values are those of the pair with the highest work of separation less the cost of its two cuts, which is the potential's less what the bare slabs gain in DFT. Band edges are those of the unstrained bulk crystals in HSE06, plus any spin–orbit shift from r²SCAN in VASP, lined up by the atoms' potentials in each slab's middle, and followed to the interface along any field there.", "check_against_measurements": {"summary": "The valence offsets were compared with published measurements on 103 pairs, whatever face was measured, and the conduction offsets on 40, many of them derived from measured gaps. They were 0.91 and 0.93 eV off (root mean square). Half of the valence offsets were within 0.38 eV, but 19 missed by over 1 eV, and the worst by 3.9 eV. Sorted afterwards, those with a face that is said to be made neutral by a partly filled plane, or with a warning of a field, did no better than predicting no change, and those with a gap of over 6 eV were about 1.2 eV off. The work and the dipole are unchecked. About a fifth of the library was added after this comparison: most of its magnets, ordered alloys and semimetals, every crystal of over 24 atoms, and those with Pr, Nd or a noble gas.", "properties": {"valence offset": {"bar": "missed, with a mean error in a change of 0.92 eV, against a bar of 0.35 and 1.76 for predicting no change", "least_change_taken_as_resolved": "0.95 eV"}, "conduction offset": {"bar": "missed, with a mean error in a change of 0.70 eV, against a bar of 0.35 and 1.42 for predicting no change", "least_change_taken_as_resolved": "0.95 eV"}}}, "known_limit": "Our DFT code often warns that a k-mesh, which is shifted off Γ, lacks the crystal's symmetry. For 107 bulk crystals with that warning, the HSE06 gaps were within 0.1 eV of VASP's. Its effect on the slabs is untested.", "warnings": ["CdZnTe₂ is a small ordered cell, which stands for a crystal whose mixed atoms are usually disordered. Its gap and band edges may differ from a random one's by a few tenths of an eV.", "Nothing tests how far the two crystals would react in time, or whether this interface could be grown. Other faces, endings or oxygen contents can give very different values."], "substrate": {"formula": "CdZnTe2", "space_group": "P-4m2", "lattice_lengths_A": [4.431, 4.431, 6.381], "face": "(112)", "cells_in_the_ending": 1, "outer_planes_before_relaxing": "CdZnTe₂, CdZnTe₂ at 2.3 Å", "on_the_relaxed_bare_face": "each element's outermost atom lies at a depth of 0.0 Å for Te, 0.9 Å for Cd and 0.9 Å for Zn", "hse06_gap_eV": 1.53, "r2scan_rvv10_gap_without_spin_orbit_coupling_eV": 1.36, "spin_orbit_coupling_included": true, "bare_ionisation_energy_eV": 5.37, "bare_electron_affinity_eV": 3.84}, "film": {"formula": "La2O2Te", "space_group": "I4/mmm", "lattice_lengths_A": [4.113, 4.113, 13.07], "face": "(103)", "cells_in_the_ending": 1, "outer_planes_before_relaxing": "O, La₂Te at 0.7 Å, O at 1.5 Å, O at 3.0 Å", "on_the_relaxed_bare_face": "each element's outermost atom lies at a depth of 0.0 Å for O, 0.7 Å for Te and 0.7 Å for La", "note": "The lattice lengths are the unstrained crystal's, and the bare levels the strained film's.", "hse06_gap_eV": 2.62, "r2scan_rvv10_gap_without_spin_orbit_coupling_eV": 2.46, "spin_orbit_coupling_included": true, "bare_ionisation_energy_eV": 4.32, "bare_electron_affinity_eV": 1.7}, "fit": "3 cells of La₂O₂Te(103) on 2 of CdZnTe₂(112), with [33-1] along [20-1], in 112.1 Å² and 185 atoms; the film is strained by +1.6% and −0.5% in the plane and −0.2% along its normal", "values": {"valence_offset_eV": -0.24, "conduction_offset_eV": 0.84, "work_of_separation_J_per_m2": 0.6, "shortest_distance_across_A": 2.0, "interface_dipole_eV": -1.29, "alignment": "straddling (type I), with the lower conduction edge in CdZnTe₂ and the higher valence edge in CdZnTe₂"}, "standard_errors": {}, "definitions": {"valence_offset_eV": "The film's valence edge less the substrate's.", "conduction_offset_eV": "The film's conduction edge less the substrate's.", "work_of_separation_J_per_m2": "The energy to part the interface into two relaxed slabs, with the film still strained.", "shortest_distance_across_A": "The shortest distance between an atom of the substrate and one of the film.", "interface_dipole_eV": "How far joining raises the film's levels against the substrate's, from where a common vacuum level puts them."}, "search": ["the learned potential PET-MAD, with D3's dispersion, relaxed 32 placings, and has a work of separation of 0.62 J/m² for this one", "CdZnTe₂ ends, before relaxing and in one cell of its face, in CdZnTe₂, CdZnTe₂ at 2.3 Å", "La₂O₂Te ends, before relaxing and in one cell of its face, in O, La₂Te at 0.7 Å, O at 1.5 Å, O at 3.0 Å", "CdZnTe₂'s indices are on its ordered cell's axes, and its (112) is the (110) face of its parent zincblende"], "other_endings": [], "bonding": "shortest distance across 2.00 Å (O–Zn, the film's atom first); contacts within 1.17 times their covalent radii and 0.7 Å of both atoms' shortest: O–Zn 0.9 per nm² at 2.00 Å, Te–Cd 1.8 per nm² at 2.88–2.89 Å, La–Te 3.6 per nm² at 3.26–3.46 Å", "structure": {"cell_A": [[6.266, 8.943, 0.0], [-6.266, 8.943, 0.0], [0.0, 0.0, 56.0]], "symbols": "Te Cd Zn Te Te Cd Zn Te Te Cd Zn Te Te Cd Zn Te Te Cd Zn Te Te Cd Zn Te Te Cd Zn Te Te Cd Zn Te Te Cd Zn Te Te Cd Zn Te Te Cd Zn Te Te Cd Zn Te Te Cd Zn Te Te Cd Zn Te Te Cd Zn Te Te Cd Zn Te Te Cd Zn Te Te Cd Zn Te Te Cd Zn Te Te Cd Zn Te O La Te La O O La Te La O O La Te La O O La Te La O O La Te La O O La Te La O O La Te La O O La Te La O O La Te La O O La Te La O O La Te La O O La Te La O O La Te La O O La Te La O O La Te La O O La Te La O O La Te La O O La Te La O O La Te La O O La Te La O O La Te La O", "substrate_atoms": 80, "positions_from_the_learned_potential_A": [[1.54, 8.49, 7.07], [-3.59, 10.87, 7.88], [2.69, 6.33, 7.92], [1.32, 4.25, 7.23], [-1.54, 15.25, 9.51], [0.09, 8.62, 9.47], [0.02, 4.15, 9.51], [-1.52, 10.94, 9.71], [1.56, 4.1, 11.7], [3.13, 6.42, 11.81], [-3.13, 10.89, 11.81], [1.57, 8.75, 11.9], [-1.57, 10.84, 13.95], [0.0, 4.23, 14.05], [-0.0, 8.7, 14.05], [-1.57, 15.5, 14.14], [1.57, 8.65, 16.19], [-3.13, 10.98, 16.28], [3.13, 6.5, 16.28], [1.57, 4.36, 16.37], [-1.57, 15.39, 18.42], [-0.0, 8.78, 18.52], [0.0, 4.31, 18.52], [-1.57, 11.11, 18.61], [1.57, 4.26, 20.66], [3.13, 6.59, 20.75], [-3.13, 11.06, 20.75], [1.57, 8.92, 20.84], [-1.53, 11.02, 22.86], [-0.09, 4.38, 22.88], [-0.02, 8.86, 22.97], [-1.47, 15.65, 23.0], [1.53, 8.85, 25.12], [-3.12, 10.99, 25.13], [3.1, 6.75, 24.98], [1.74, 4.49, 25.01], [4.3, 6.62, 27.26], [-0.16, 17.66, 27.55], [-0.2, 4.61, 26.62], [-1.65, 11.14, 27.5], [-4.73, 8.49, 7.07], [2.68, 10.87, 7.88], [-3.58, 6.33, 7.92], [1.32, 13.19, 7.23], [-1.54, 6.3, 9.51], [0.09, 17.56, 9.47], [0.02, 13.09, 9.51], [4.75, 10.94, 9.71], [1.56, 13.04, 11.7], [-3.13, 6.42, 11.81], [3.13, 10.89, 11.81], [-4.7, 8.75, 11.9], [4.7, 10.84, 13.95], [-0.0, 13.17, 14.05], [-0.0, 17.64, 14.05], [-1.57, 6.56, 14.14], [-4.7, 8.65, 16.19], [3.13, 10.98, 16.28], [-3.13, 6.5, 16.28], [1.57, 13.31, 16.37], [-1.57, 6.45, 18.42], [-0.0, 17.72, 18.52], [0.0, 13.25, 18.52], [4.7, 11.11, 18.61], [1.57, 13.2, 20.66], [-3.13, 6.59, 20.75], [3.13, 11.06, 20.75], [-4.7, 8.92, 20.84], [4.67, 10.98, 22.9], [0.12, 13.32, 23.1], [0.03, 17.82, 23.01], [-1.6, 6.72, 23.1], [-4.76, 8.73, 25.24], [3.11, 11.16, 25.24], [-3.17, 6.62, 25.25], [1.51, 13.46, 25.57], [-1.56, 6.63, 27.37], [0.17, 8.85, 27.6], [-0.41, 13.49, 27.55], [-1.26, 2.38, 27.36], [-2.39, 13.53, 48.93], [3.87, 6.85, 48.27], [-2.4, 9.65, 48.28], [1.77, 3.74, 48.25], [1.78, 5.96, 47.54], [3.87, 7.28, 46.02], [-4.48, 9.6, 45.42], [-2.39, 12.48, 45.35], [1.78, 6.46, 45.2], [-2.39, 8.71, 44.57], [-4.48, 10.08, 43.09], [1.79, 3.41, 42.41], [3.87, 6.32, 42.35], [-2.39, 9.24, 42.28], [-2.39, 11.5, 41.61], [1.78, 3.95, 40.1], [1.79, 6.22, 39.43], [-4.48, 9.13, 39.36], [-2.39, 12.05, 39.3], [-2.39, 14.31, 38.62], [1.78, 6.76, 37.12], [-2.39, 9.03, 36.44], [1.79, 3.0, 36.37], [3.87, 5.91, 36.31], [3.87, 8.18, 35.64], [-2.4, 9.57, 34.18], [-2.41, 11.82, 33.48], [1.79, 5.83, 33.31], [-4.46, 8.68, 33.32], [-4.47, 10.98, 32.66], [-2.39, 12.35, 31.13], [3.79, 5.58, 30.33], [1.67, 8.64, 30.07], [-4.45, 11.42, 30.33], [1.76, 4.73, 29.75], [1.78, 13.53, 48.93], [-4.48, 6.85, 48.27], [1.78, 9.65, 48.28], [-0.31, 12.68, 48.25], [-0.31, 14.9, 47.54], [-4.48, 7.28, 46.02], [-0.31, 9.6, 45.42], [1.79, 12.48, 45.35], [-0.31, 15.4, 45.2], [1.78, 8.71, 44.57], [-0.3, 10.08, 43.09], [-0.3, 12.35, 42.41], [1.79, 15.26, 42.35], [1.78, 9.24, 42.28], [1.79, 11.5, 41.61], [-0.3, 12.89, 40.1], [-0.3, 15.16, 39.43], [-0.3, 9.13, 39.36], [1.78, 12.05, 39.3], [1.79, 14.31, 38.62], [-0.3, 15.7, 37.12], [1.79, 9.03, 36.44], [-0.3, 11.94, 36.37], [1.78, 14.86, 36.31], [-4.48, 8.18, 35.64], [1.79, 9.53, 34.12], [1.78, 11.8, 33.53], [-0.31, 14.72, 33.33], [-0.34, 8.67, 33.32], [-0.32, 10.96, 32.74], [1.75, 12.29, 31.22], [1.84, 14.53, 30.48], [-0.23, 17.48, 30.45], [-0.32, 11.4, 30.44], [-0.16, 13.65, 29.55], [-0.3, 4.59, 48.93], [-0.31, 6.85, 48.27], [-0.31, 0.7, 48.28], [-2.4, 3.74, 48.25], [-2.39, 5.96, 47.54], [-0.31, 7.28, 46.02], [3.87, 9.6, 45.42], [-0.3, 3.53, 45.35], [-2.39, 6.46, 45.2], [5.96, 8.71, 44.57], [3.87, 10.08, 43.09], [3.87, 12.35, 42.41], [-0.3, 6.32, 42.35], [5.96, 9.24, 42.28], [-0.3, 2.56, 41.61], [-2.39, 3.95, 40.1], [-2.39, 6.22, 39.43], [3.87, 9.13, 39.36], [-0.3, 3.1, 39.3], [-0.3, 5.37, 38.62], [-2.39, 6.76, 37.12], [5.96, 9.03, 36.44], [3.87, 11.94, 36.37], [-0.3, 5.91, 36.31], [-0.3, 8.18, 35.64], [-0.3, 0.6, 34.13], [-0.29, 2.86, 33.47], [-2.38, 5.75, 33.43], [3.88, 8.66, 33.34], [3.87, 10.92, 32.71], [-0.29, 3.31, 31.14], [-0.35, 5.55, 30.41], [-2.43, 8.57, 30.64], [3.84, 11.4, 30.42], [-2.44, 4.71, 29.97]], "relaxed_positions_A": [[1.54, 8.49, 7.07], [-3.59, 10.87, 7.88], [2.69, 6.33, 7.92], [1.32, 4.25, 7.23], [-1.54, 15.25, 9.51], [0.09, 8.62, 9.47], [0.02, 4.15, 9.51], [-1.52, 10.94, 9.71], [1.56, 4.1, 11.7], [3.13, 6.42, 11.81], [-3.13, 10.89, 11.81], [1.57, 8.75, 11.9], [-1.57, 10.84, 13.95], [0.0, 4.23, 14.05], [0.0, 8.7, 14.05], [-1.57, 15.5, 14.14], [1.57, 8.65, 16.19], [-3.13, 10.98, 16.28], [3.13, 6.5, 16.28], [1.57, 4.36, 16.37], [-1.57, 15.39, 18.42], [0.0, 8.78, 18.52], [0.0, 4.31, 18.52], [-1.57, 11.11, 18.61], [1.57, 4.26, 20.66], [3.13, 6.59, 20.75], [-3.13, 11.06, 20.75], [1.57, 8.92, 20.84], [-1.53, 11.02, 22.85], [-0.08, 4.37, 22.9], [-0.01, 8.87, 22.99], [-1.47, 15.65, 22.98], [1.52, 8.86, 25.14], [-3.12, 10.97, 25.13], [3.1, 6.77, 24.96], [1.76, 4.49, 25.01], [4.3, 6.63, 27.24], [-0.16, 17.65, 27.58], [-0.19, 4.64, 26.61], [-1.66, 11.15, 27.49], [-4.73, 8.49, 7.07], [2.68, 10.87, 7.88], [-3.58, 6.33, 7.92], [1.32, 13.19, 7.23], [-1.54, 6.3, 9.51], [0.09, 17.56, 9.47], [0.02, 13.09, 9.51], [4.75, 10.94, 9.71], [1.56, 13.04, 11.7], [-3.13, 6.42, 11.81], [3.13, 10.89, 11.81], [-4.7, 8.75, 11.9], [4.7, 10.84, 13.95], [0.0, 13.17, 14.05], [0.0, 17.64, 14.05], [-1.57, 6.56, 14.14], [-4.7, 8.65, 16.19], [3.13, 10.98, 16.28], [-3.13, 6.5, 16.28], [1.57, 13.31, 16.37], [-1.57, 6.45, 18.42], [0.0, 17.72, 18.52], [0.0, 13.25, 18.52], [4.7, 11.11, 18.61], [1.57, 13.2, 20.66], [-3.13, 6.59, 20.75], [3.13, 11.06, 20.75], [-4.7, 8.92, 20.84], [4.66, 10.98, 22.9], [0.12, 13.31, 23.11], [0.03, 17.82, 23.02], [-1.59, 6.72, 23.08], [-4.76, 8.72, 25.25], [3.12, 11.16, 25.26], [-3.15, 6.62, 25.22], [1.52, 13.46, 25.57], [-1.57, 6.63, 27.36], [0.14, 8.85, 27.64], [-0.42, 13.49, 27.55], [-1.22, 2.38, 27.34], [-2.39, 13.46, 48.96], [3.87, 6.78, 48.3], [-2.4, 9.58, 48.31], [1.77, 3.68, 48.28], [1.78, 5.9, 47.57], [3.87, 7.22, 46.05], [-4.48, 9.53, 45.45], [-2.39, 12.41, 45.38], [1.78, 6.39, 45.23], [-2.39, 8.64, 44.6], [-4.48, 10.02, 43.12], [1.78, 3.34, 42.44], [3.87, 6.26, 42.38], [-2.39, 9.17, 42.31], [-2.39, 11.43, 41.64], [1.78, 3.89, 40.13], [1.78, 6.15, 39.46], [-4.48, 9.07, 39.39], [-2.39, 11.98, 39.32], [-2.39, 14.24, 38.65], [1.78, 6.69, 37.15], [-2.39, 8.96, 36.47], [1.78, 2.93, 36.4], [3.87, 5.85, 36.34], [3.87, 8.11, 35.67], [-2.4, 9.55, 34.2], [-2.41, 11.81, 33.49], [1.79, 5.82, 33.3], [-4.45, 8.66, 33.35], [-4.48, 10.97, 32.67], [-2.39, 12.36, 31.13], [3.77, 5.59, 30.32], [1.68, 8.65, 30.09], [-4.46, 11.43, 30.35], [1.75, 4.75, 29.75], [1.78, 13.46, 48.96], [-4.48, 6.78, 48.3], [1.78, 9.58, 48.31], [-0.32, 12.62, 48.28], [-0.31, 14.84, 47.57], [-4.48, 7.22, 46.05], [-0.31, 9.53, 45.45], [1.78, 12.41, 45.38], [-0.31, 15.34, 45.23], [1.78, 8.64, 44.6], [-0.31, 10.02, 43.12], [-0.3, 12.29, 42.44], [1.78, 15.2, 42.38], [1.78, 9.17, 42.31], [1.78, 11.43, 41.64], [-0.31, 12.83, 40.13], [-0.3, 15.1, 39.46], [-0.3, 9.07, 39.39], [1.78, 11.98, 39.32], [1.78, 14.24, 38.65], [-0.31, 15.64, 37.15], [1.78, 8.96, 36.47], [-0.3, 11.88, 36.4], [1.78, 14.79, 36.34], [-4.48, 8.11, 35.67], [1.79, 9.49, 34.14], [1.78, 11.79, 33.54], [-0.31, 14.7, 33.35], [-0.34, 8.65, 33.34], [-0.32, 10.95, 32.74], [1.75, 12.29, 31.22], [1.83, 14.55, 30.51], [-0.22, 17.47, 30.46], [-0.31, 11.42, 30.45], [-0.15, 13.67, 29.52], [-0.31, 4.52, 48.96], [-0.31, 6.78, 48.3], [-0.31, 0.64, 48.31], [-2.4, 3.68, 48.28], [-2.4, 5.9, 47.57], [-0.31, 7.22, 46.05], [3.87, 9.53, 45.45], [-0.3, 3.47, 45.38], [-2.4, 6.39, 45.23], [5.96, 8.64, 44.6], [3.87, 10.02, 43.12], [3.87, 12.29, 42.44], [-0.3, 6.26, 42.38], [5.96, 9.17, 42.31], [-0.3, 2.49, 41.64], [-2.39, 3.89, 40.13], [-2.39, 6.15, 39.46], [3.87, 9.07, 39.39], [-0.3, 3.04, 39.32], [-0.3, 5.3, 38.65], [-2.39, 6.69, 37.15], [5.96, 8.96, 36.47], [3.87, 11.88, 36.4], [-0.3, 5.85, 36.34], [-0.3, 8.11, 35.67], [-0.31, 0.57, 34.16], [-0.3, 2.84, 33.48], [-2.38, 5.71, 33.47], [3.88, 8.64, 33.37], [3.87, 10.9, 32.71], [-0.3, 3.33, 31.14], [-0.36, 5.58, 30.42], [-2.43, 8.57, 30.66], [3.84, 11.43, 30.42], [-2.45, 4.73, 29.97]], "largest_force_eV_per_A": 0.065}, "run_times": ["structure search with the learned potential PET-MAD and D3 (185 atoms): 285 s on 16 vCPUs (AMD EPYC).", "r²SCAN+rVV10 potentials and edges of a bulk crystal in our DFT code, 2 runs (4 to 5 atoms): 5 to 6 s each on 16 vCPUs (AMD EPYC).", "HSE06 band edges of a bulk crystal in our DFT code, 2 runs (4 to 5 atoms): 8 to 17 s each on 16 vCPUs (AMD EPYC, Intel Xeon).", "r²SCAN+rVV10 relaxation of a slab in our DFT code, 3 runs (80 to 185 atoms): 39 to 493 s each on 16 vCPUs (AMD EPYC).", "r²SCAN+rVV10 single point of a slab in our DFT code, 3 runs (80 to 185 atoms): 58 to 242 s each on 16 vCPUs (AMD EPYC, Intel Xeon)."]}